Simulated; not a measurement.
{"series": "Ordered monolayers: C–H* + R–CH=CH₂ → C–CH₂CH₂R*; diamond(111), with one H on each top C atom; 3.65 molecules per nm²", "what_changes": "the tail", "about": "These values are gathered from the members' own records, and the series may have further members that aren't given here. A pair of members is compared in the methods that have both. The methods disagree on it if two put it in opposite orders, each by more than any stated margin, and it's otherwise too close to tell if one is within that margin. Signs are counted likewise. A percentage is null where the mean size is within the margin. Agreement between methods doesn't show that they're right.", "quantities": [{"quantity": "the energy of the equation, per molecule, in eV", "methods_and_checks": ["Plane-wave PAW DFT in VASP 6.6.1, at 0 K with no vibrations. rev-vdW-DF2 relaxed the structures, and r²SCAN+rVV10, optB88-vdW and BEEF-vdW are single points on those. These calculations missed our marks against measured monolayers, as their changes of work function are off by 69 to 87%, mostly too negative, and their energies are unchecked. A second, harder search of 55 random layers found a packing over 0.1 eV lower for 3 of them, by up to 0.3 eV (16%). It moved their changes of work function, which depend strongly on the packing, by about 0.14 eV (12%) on average, and by up to 1.6 eV."], "members": [{"member": "R = butyl", "rev-vdW-DF2": -0.6, "r²SCAN+rVV10": -0.66, "optB88-vdW": -0.72, "BEEF-vdW": -0.18}, {"member": "R = phenyl", "rev-vdW-DF2": -0.52, "r²SCAN+rVV10": -0.59, "optB88-vdW": -0.63, "BEEF-vdW": -0.09}, {"member": "R = octyl", "rev-vdW-DF2": -0.87, "r²SCAN+rVV10": -0.94, "optB88-vdW": -1.12, "BEEF-vdW": -0.4}, {"member": "R = 1H,1H,2H,2H-perfluorodecyl", "rev-vdW-DF2": -0.9, "r²SCAN+rVV10": -1.18, "optB88-vdW": -1.41, "BEEF-vdW": -0.71}, {"member": "R = dodecyl", "rev-vdW-DF2": -1.21, "r²SCAN+rVV10": -1.29, "optB88-vdW": -1.61, "BEEF-vdW": -0.65}, {"member": "R = octadecyl", "rev-vdW-DF2": -1.69, "r²SCAN+rVV10": -1.75, "optB88-vdW": -2.29, "BEEF-vdW": -1.17}], "agreement": {"margin": 0.1, "all methods": {"on_each_member's_sign": {"agree": 5, "disagree": 0, "too_close_to_tell": 1}, "on_each_pair's_order": {"agree": 12, "disagree": 0, "too_close_to_tell": 3}}, "r²SCAN+rVV10 against rev-vdW-DF2": {"on_each_member's_sign": {"agree": 6, "disagree": 0}, "on_each_pair's_order": {"agree": 13, "disagree": 0, "too_close_to_tell": 2}, "mean_difference": -0.103, "mean_absolute_difference_as_percent_of_the_mean_size": 10.7, "mean_absolute_difference_in_changes_between_members_as_percent_of_their_mean_size": 15.0}, "optB88-vdW against rev-vdW-DF2": {"on_each_member's_sign": {"agree": 6, "disagree": 0}, "on_each_pair's_order": {"agree": 13, "disagree": 0, "too_close_to_tell": 2}, "mean_difference": -0.332, "mean_absolute_difference_as_percent_of_the_mean_size": 34.4, "mean_absolute_difference_in_changes_between_members_as_percent_of_their_mean_size": 48.9}, "BEEF-vdW against rev-vdW-DF2": {"on_each_member's_sign": {"agree": 5, "disagree": 0, "too_close_to_tell": 1}, "on_each_pair's_order": {"agree": 12, "disagree": 0, "too_close_to_tell": 3}, "mean_difference": 0.432, "mean_absolute_difference_as_percent_of_the_mean_size": 44.7, "mean_absolute_difference_in_changes_between_members_as_percent_of_their_mean_size": 28.4}}}, {"quantity": "the change of work function, in eV", "methods_and_checks": ["Plane-wave PAW DFT in VASP 6.6.1, at 0 K with no vibrations. rev-vdW-DF2 relaxed the structures, and r²SCAN+rVV10, optB88-vdW and BEEF-vdW are single points on those. These calculations missed our marks against measured monolayers, as their changes of work function are off by 69 to 87%, mostly too negative, and their energies are unchecked. A second, harder search of 55 random layers found a packing over 0.1 eV lower for 3 of them, by up to 0.3 eV (16%). It moved their changes of work function, which depend strongly on the packing, by about 0.14 eV (12%) on average, and by up to 1.6 eV."], "members": [{"member": "R = butyl", "rev-vdW-DF2": -0.29, "r²SCAN+rVV10": -0.25, "optB88-vdW": -0.28, "BEEF-vdW": -0.29}, {"member": "R = phenyl", "rev-vdW-DF2": -0.04, "r²SCAN+rVV10": 0.0, "optB88-vdW": -0.03, "BEEF-vdW": -0.04}, {"member": "R = octyl", "rev-vdW-DF2": -0.4, "r²SCAN+rVV10": -0.35, "optB88-vdW": -0.38, "BEEF-vdW": -0.38}, {"member": "R = 1H,1H,2H,2H-perfluorodecyl", "rev-vdW-DF2": 1.19, "r²SCAN+rVV10": 1.25, "optB88-vdW": 1.21, "BEEF-vdW": 1.21}, {"member": "R = dodecyl", "rev-vdW-DF2": -0.39, "r²SCAN+rVV10": -0.35, "optB88-vdW": -0.37, "BEEF-vdW": -0.38}, {"member": "R = octadecyl", "rev-vdW-DF2": -0.39, "r²SCAN+rVV10": -0.34, "optB88-vdW": -0.37, "BEEF-vdW": -0.37}], "agreement": {"margin": 0.3, "all methods": {"on_each_member's_sign": {"agree": 4, "disagree": 0, "too_close_to_tell": 2}, "on_each_pair's_order": {"agree": 8, "disagree": 0, "too_close_to_tell": 7}}, "r²SCAN+rVV10 against rev-vdW-DF2": {"on_each_member's_sign": {"agree": 4, "disagree": 0, "too_close_to_tell": 2}, "on_each_pair's_order": {"agree": 8, "disagree": 0, "too_close_to_tell": 7}, "mean_difference": 0.0467, "mean_absolute_difference_as_percent_of_the_mean_size": 10.4, "mean_absolute_difference_in_changes_between_members_as_percent_of_their_mean_size": 1.5}, "optB88-vdW against rev-vdW-DF2": {"on_each_member's_sign": {"agree": 4, "disagree": 0, "too_close_to_tell": 2}, "on_each_pair's_order": {"agree": 8, "disagree": 0, "too_close_to_tell": 7}, "mean_difference": 0.0167, "mean_absolute_difference_as_percent_of_the_mean_size": 3.7, "mean_absolute_difference_in_changes_between_members_as_percent_of_their_mean_size": 0.9}, "BEEF-vdW against rev-vdW-DF2": {"on_each_member's_sign": {"agree": 4, "disagree": 0, "too_close_to_tell": 2}, "on_each_pair's_order": {"agree": 8, "disagree": 0, "too_close_to_tell": 7}, "mean_difference": 0.0117, "mean_absolute_difference_as_percent_of_the_mean_size": 2.6, "mean_absolute_difference_in_changes_between_members_as_percent_of_their_mean_size": 1.9}}}]}